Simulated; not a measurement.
{"property": "nucleation of a metal on a surface: a small cluster, flat against heaped", "metal": "Rh", "atoms": 2, "substrate": "fluorinated α-Al₂O₃(0001), with 15.3 bridging F per nm²", "series": ["Rh clusters on fluorinated α-Al₂O₃(0001), with 15.3 bridging F per nm², by the number of atoms", "Clusters of 2 atoms on fluorinated α-Al₂O₃(0001), with 15.3 bridging F per nm², by the metal", "Clusters of 2 Rh atoms, by the substrate"], "slab": "The slab was cut from the bulk crystal, with 4 Al–O₃–Al layers, of which the lowest is held. Each outer Al and its three O were replaced by three F. Its back has the same ending, which is held too. Its cell has 126 atoms.", "method": "Plane-wave PAW DFT, with a dipole correction, a 2×2 k-mesh and 0.03 eV of Gaussian smearing, from which the energies are extrapolated to none. r²SCAN+rVV10 (cutoff 570 eV) chose the structures. PBEsol (510 eV) and rev-vdW-DF2 (510 eV) relaxed those again wherever they give a value, with no wider search. All are on r²SCAN+rVV10's lattice. HSE06+D3(BJ) (510 eV) gives single points on r²SCAN+rVV10's structures. In the DFT code each final energy had a search for lower electronic states with collinear spins, which doesn't try every magnetic order. There is no spin–orbit, zero-point or thermal term, and no vibrations were calculated. The free atom is in each method's lowest state, which needn't be the real atom's.", "search": "The learned potentials PET-MAD-S v1.6.0 and PET-OMat-S v1.0.0 (with D3) and a third one relaxed 350 random, grown and altered starts, and any that split or came within 4.3 Å of its periodic image was dropped. r²SCAN+rVV10 at 450 eV on a 1×1 k-mesh shifted off Γ began to relax 16 of their low structures, and went on with 8, of which 4 had the full settings. A potential also chose some of the relaxations' steps, but every structure here ends on DFT's own forces (at most 0.06 eV/Å, or 0.08 in the other relaxed methods).", "definitions": "A cluster is heaped if an atom sits on top of others, or stands over 1.2 Å above one and clearly further from the slab, so an upright one counts. Any other is called flat, and can be tilted, puckered or even three-dimensional. Either may be a saddle. One under which a bond of the slab has parted counts apart, as reacted. Reactions, alloying and defects weren't searched for. But for their difference, the energies are of the lower of flat and heaped, and a positive binding is a gain.", "known_errors": "This method missed our own marks against measurements. In r²SCAN+rVV10, dimers' binding on metals had a median error of 47% (0.09 eV; always guessing the measured median gives 34%), too strong in 6 of 14, with the right sign in 10 of 11 changes over 0.1 eV. Lone atoms' binding, nearly all on metals, had a median error of 26% (0.53 eV; always guessing the measured median gives 15%), too strong in 21 of 26, with the right sign in 48 of 62 changes over 0.1 eV. Whether the flat cluster of six is the lower gave the observed wetting in 50 of 59 pairs, and wrongly said 'wets' in 9 and 'does not wet' in 0, while guessing that metals alone are wetted gets 50. No nitride, silica or passivated face was among these. A search of twice the effort from another seed, on 25 random pairs of this sort, ended over 0.1 eV lower for 8 of 129 structures and as much higher for 1 (by at most 1.2 eV, or 11% of that one's binding against free atoms). It found 6 forms that the first hadn't, and missed 3. With a denser mesh (and a metal one layer thicker) or a wider sheet, the binding per atom of 12 clusters of four against free atoms moved by at most 0.09 eV (2%). Heaped less flat moved by at most 0.11 eV (10% of its mean size), but for one case whose new search missed the lowest heap, by 2.0 eV.", "note": "Its flat form's atoms differ in height by 1.1 Å, so that form isn't a level layer.", "energies_eV": {"heaped less flat, for the whole cluster (positive if flat is lower)": {"r²SCAN+rVV10": -0.06, "PBEsol": -0.05, "rev-vdW-DF2": -0.02, "HSE06+D3(BJ)": 0.02}, "binding per atom, against lone adatoms": {"r²SCAN+rVV10": 1.24, "PBEsol": 1.96, "rev-vdW-DF2": 1.71, "HSE06+D3(BJ)": 0.77}, "binding of the last atom, against a lone adatom": {"r²SCAN+rVV10": 2.49, "PBEsol": 3.93, "rev-vdW-DF2": 3.41, "HSE06+D3(BJ)": 1.54}, "energy per atom over the bulk metal": {"r²SCAN+rVV10": 4.35, "PBEsol": 4.7, "rev-vdW-DF2": 4.28}, "binding per atom, against free atoms": {"r²SCAN+rVV10": 1.43, "PBEsol": 1.98, "rev-vdW-DF2": 1.83, "HSE06+D3(BJ)": 1.12}}, "agreement_on_the_sign": {"heaped less flat, for the whole cluster (positive if flat is lower)": "too close to tell, as a value is within 0.05 eV of zero", "binding per atom, against lone adatoms": "all 4 methods agree"}, "structures_in_r²SCAN+rVV10": {"surface_cell_ang": [[12.58, 0.0], [-6.29, 10.89]], "flat": {"shape": "a line", "raised_atoms": 0, "distances_between_neighbours_ang": [2.21], "each_atom's_nearest_in_the_slab_ang": ["F 2.74, F 3.03", "F 3.79"], "heights_over_the_clean_slab's_highest_atom_but_H_ang": [2.4, 3.55], "largest_move_of_a_slab_atom_but_H_ang": 0.02, "bader_charge_e": 0.06, "atoms'_Hirshfeld_moments_muB": [1.9, 2.1], "moment_of_the_cell_muB": 4.0, "highest_filled_and_lowest_empty_level_on_the_mesh_from_the_vacuum_eV": [-4.81, -3.87], "binding_within_the_cluster_lifted_off_and_frozen_eV": 2.49, "binding_of_that_frozen_cluster_to_the_slab_eV": 0.31, "distance_to_its_periodic_image_ang": 10.8, "atoms_from_its_middle_ang": ["Rh -0.51 0.79 -0.57", "Rh 0.51 -0.79 0.57"], "nearest_slab_atoms_ang": ["F -1.33 -0.23 -2.98", "F -0.25 2.64 -2.97", "F 1.71 0.24 -2.99"]}, "heaped": {"shape": "a line", "raised_atoms": 1, "distances_between_neighbours_ang": [2.2], "each_atom's_nearest_in_the_slab_ang": ["F 2.75, F 2.78, F 2.83", "F 4.36"], "heights_over_the_clean_slab's_highest_atom_but_H_ang": [2.16, 4.24], "largest_move_of_a_slab_atom_but_H_ang": 0.02, "bader_charge_e": 0.05, "atoms'_Hirshfeld_moments_muB": [1.8, 2.1], "moment_of_the_cell_muB": 4.0, "highest_filled_and_lowest_empty_level_on_the_mesh_from_the_vacuum_eV": [-4.71, -3.78], "binding_within_the_cluster_lifted_off_and_frozen_eV": 2.49, "binding_of_that_frozen_cluster_to_the_slab_eV": 0.38, "distance_to_its_periodic_image_ang": 12.0, "atoms_from_its_middle_ang": ["Rh 0.24 0.27 -1.04", "Rh -0.24 -0.27 1.04"], "nearest_slab_atoms_ang": ["F 0.01 1.98 -3.19", "F -1.08 -0.88 -3.20", "F 1.95 -0.39 -3.20"]}}, "states_in_HSE06+D3(BJ)": {"flat": {"moment_of_the_cell_muB": 4.0, "highest_filled_and_lowest_empty_level_on_the_mesh_from_the_vacuum_eV": [-4.9, -3.19]}, "heaped": {"moment_of_the_cell_muB": 4.0, "highest_filled_and_lowest_empty_level_on_the_mesh_from_the_vacuum_eV": [-4.72, -2.96]}, "clean slab": {"band_edges_from_the_vacuum_on_a_3x3_mesh_through_Gamma_eV": [-10.19, -1.5]}, "D3's_part_of_heaped_less_flat_which_can_jump_with_coordination_eV": 0.03}, "lone_adatom": {"binding_against_the_free_atom_eV": {"r²SCAN+rVV10": 0.19, "PBEsol": 0.02, "rev-vdW-DF2": 0.13, "HSE06+D3(BJ)": 0.35}, "in_r²SCAN+rVV10": {"each_atom's_nearest_in_the_slab_ang": ["F 3.00, F 3.01, F 3.05"], "heights_over_the_clean_slab's_highest_atom_but_H_ang": [2.44], "largest_move_of_a_slab_atom_but_H_ang": 0.01, "bader_charge_e": 0.06, "atoms'_Hirshfeld_moments_muB": [2.9], "moment_of_the_cell_muB": 3.0, "highest_filled_and_lowest_empty_level_on_the_mesh_from_the_vacuum_eV": [-4.72, -3.37]}}, "free_atom's_unpaired_electrons": {"r²SCAN+rVV10": 3.0, "PBEsol": 3.0, "rev-vdW-DF2": 3.0, "HSE06+D3(BJ)": 3.0}, "bulk_metal_cohesive_energy_eV": {"r²SCAN+rVV10": 5.79, "PBEsol": 6.67, "rev-vdW-DF2": 6.11}, "clean_slab_in_r²SCAN+rVV10": {"band_edges_from_the_vacuum_on_a_3x3_mesh_through_Gamma_eV": [-9.32, -1.61]}, "run_times": ["relaxations with a learned potential, and not DFT, 6 runs (127 to 128 atoms): 1 to 17 s each on one shared H100.", "search for a cluster's structures on the learned potential PET-MAD-S v1.6.0, 2 runs (127 to 128 atoms): 266 to 416 s each on 8 vCPUs (AMD EPYC, Intel Xeon).", "search for a cluster's structures on the learned potential PET-OMat-S v1.0.0, 2 runs (127 to 128 atoms): 329 to 958 s each on 8 vCPUs (AMD EPYC).", "r²SCAN+rVV10 points of a first look at a cluster, in the DFT code, 7 runs (127 to 128 atoms): 380 to 1,770 s each on 8 vCPUs (AMD EPYC 9755, Intel Xeon).", "r²SCAN+rVV10 points of a first look at a cluster (first steps chosen on PET-MAD-S v1.6.0, corrected to them), in the DFT code, 6 runs (127 to 128 atoms): 388 to 1,053 s each on 8 vCPUs (AMD EPYC 9755, Intel Xeon).", "r²SCAN+rVV10 points of a first look at a cluster (first steps chosen on PET-OMat-S v1.0.0, corrected to them), in the DFT code, 11 runs (127 to 128 atoms): 233 to 1,037 s each on 8 vCPUs (AMD EPYC, AMD EPYC 9755, Intel Xeon).", "r²SCAN+rVV10 points that relax a cluster (first steps chosen on PET-OMat-S v1.0.0, corrected to them), in the DFT code, 5 runs (127 to 128 atoms): 329 to 1,199 s each on 8 vCPUs (AMD EPYC 9755).", "r²SCAN+rVV10 points that relax a cluster (first steps chosen on PET-MAD-S v1.6.0, corrected to them), in the DFT code, 4 runs (127 to 128 atoms): 235 to 1,067 s each on 8 vCPUs (AMD EPYC, AMD EPYC 9755).", "r²SCAN+rVV10 points that relax a cluster, in the DFT code, 3 runs (127 to 128 atoms): 79 to 642 s each on 8 vCPUs (AMD EPYC, AMD EPYC 9755, Intel Xeon).", "r²SCAN+rVV10 points that relax a cluster, with the search for lower states (first steps chosen on PET-OMat-S v1.0.0, corrected to them), in the DFT code, 3 runs (127 to 128 atoms): 933 to 4,723 s each on 16 vCPUs (Intel Xeon).", "r²SCAN+rVV10 points that relax a cluster, with the search for lower states (first steps chosen on PET-MAD-S v1.6.0, corrected to them), in the DFT code, 2 runs (127 to 128 atoms): 1,148 to 1,553 s each on 16 vCPUs (Intel Xeon).", "r²SCAN+rVV10 points that relax a cluster, with the search for lower states, in the DFT code (128 atoms): 1,412 s on 16 vCPUs (AMD EPYC).", "PBEsol points that relax a cluster, with the search for lower states (first steps chosen on PET-OMat-S v1.0.0, corrected to them), in the DFT code (128 atoms): 1,393 s on 16 vCPUs (Intel Xeon).", "rev-vdW-DF2 points that relax a cluster, with the search for lower states (first steps chosen on PET-OMat-S v1.0.0, corrected to them), in the DFT code (128 atoms): 1,149 s on 16 vCPUs (AMD EPYC 9755).", "HSE06+D3(BJ) single point of a cluster on its slab, with the search for lower states, in the DFT code, 3 runs (127 to 128 atoms): 4,624 to 11,744 s each on 32 vCPUs (AMD EPYC 9755, Intel Xeon).", "r²SCAN+rVV10 single points of a cluster lifted off its slab, with the search for lower states, in the DFT code, 2 runs (2 atoms): 220 to 285 s each on 8 vCPUs (AMD EPYC 9755).", "PBEsol points that relax a cluster, with the search for lower states (first steps chosen on PET-MAD-S v1.6.0, corrected to them), in the DFT code, 2 runs (127 to 128 atoms): 674 to 696 s each on 16 vCPUs (AMD EPYC, Intel Xeon 6975P-C).", "rev-vdW-DF2 points that relax a cluster, with the search for lower states (first steps chosen on PET-MAD-S v1.6.0, corrected to them), in the DFT code, 2 runs (127 to 128 atoms): 949 to 1,080 s each on 16 vCPUs (AMD EPYC, Intel Xeon).", "r²SCAN+rVV10 relaxation of a clean slab (126 atoms): 251 s on 16 vCPUs (Intel Xeon).", "test of whether clusters break a slab's bonds, on the learned potential PET-MAD-S v1.6.0 (130 atoms): 437 s on 4 vCPUs (AMD EPYC).", "test of whether clusters break a slab's bonds, on the learned potential PET-OMat-S v1.0.0 (130 atoms): 299 s on 4 vCPUs (AMD EPYC).", "drawing of a cluster's random starts, 14 runs (127 to 132 atoms): 3 to 4 s each on 4 vCPUs (AMD EPYC, Intel Xeon).", "PBEsol relaxation of a clean slab, 2 runs (126 atoms): 38 to 140 s each on 16 vCPUs (Intel Xeon).", "rev-vdW-DF2 relaxation of a clean slab, 2 runs (126 atoms): 41 to 255 s each on 16 vCPUs (Intel Xeon).", "r²SCAN+rVV10 single point of a clean slab, with the search for lower states, in the DFT code (126 atoms): 245 s on 16 vCPUs (AMD EPYC 9755).", "r²SCAN+rVV10 states of a free atom in the DFT code (1 atoms): 56 s on 8 vCPUs (AMD EPYC).", "r²SCAN+rVV10 relaxation of a bulk metal in the DFT code (1 atoms): 12 s on 8 vCPUs (AMD EPYC).", "r²SCAN+rVV10 single point of a clean slab, for its band edges, in the DFT code (126 atoms): 13 s on 32 vCPUs (AMD EPYC).", "PBEsol single point of a clean slab, with the search for lower states, in the DFT code (126 atoms): 96 s on 16 vCPUs (Intel Xeon).", "PBEsol states of a free atom in the DFT code (1 atoms): 18 s on 8 vCPUs (AMD EPYC).", "PBEsol relaxation of a bulk metal in the DFT code (1 atoms): 8 s on 8 vCPUs (AMD EPYC).", "rev-vdW-DF2 single point of a clean slab, with the search for lower states, in the DFT code (126 atoms): 114 s on 16 vCPUs (AMD EPYC).", "rev-vdW-DF2 states of a free atom in the DFT code (1 atoms): 38 s on 8 vCPUs (AMD EPYC).", "rev-vdW-DF2 relaxation of a bulk metal in the DFT code (1 atoms): 8 s on 8 vCPUs (AMD EPYC).", "HSE06+D3(BJ) single point of a clean slab, with the search for lower states, in the DFT code (126 atoms): 1,482 s on 32 vCPUs (Intel Xeon).", "HSE06+D3(BJ) states of a free atom in the DFT code (1 atoms): 57 s on 8 vCPUs (AMD EPYC).", "HSE06+D3(BJ) single point of a clean slab, for its band edges, in the DFT code (126 atoms): 319 s on 32 vCPUs (AMD EPYC 9755)."]}